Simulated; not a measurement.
{"material": "P4₁2₁2 TeO₂(100) on P2/c ScNbO₄(010)", "family": "junctions of semiconductors and insulators", "design": {"substrate": "ScNbO4", "film": "TeO2", "fit": 1}, "method": "One abrupt interface between two stoichiometric slabs in vacuum, at 0 K, with the film strained to the substrate. Indices are on the axes of each space group's standard setting. Each crystal was relaxed beforehand in r²SCAN+rVV10 in VASP. The learned potential PET-MAD ranked its faces and endings, and with D3 chose the arrangement, and but for magnetic metals and some other magnets set the film's thinning and inner displacements and each slab's far face, which DFT holds as they are. r²SCAN+rVV10 in our DFT code (PAW, 480 eV, dipole correction) relaxed up to 6 Å on each side of the interface, and the same atoms of each slab alone, for up to three pairs of endings. The values are those of the pair with the highest work of separation less the cost of its two cuts, which is the potential's less what the bare slabs gain in DFT. Band edges are those of the unstrained bulk crystals in HSE06, plus any spin–orbit shift from r²SCAN in VASP, lined up by the atoms' potentials in each slab's middle, and followed to the interface along any field there.", "check_against_measurements": {"summary": "The valence offsets were compared with published measurements on 103 pairs, whatever face was measured, and the conduction offsets on 40, many of them derived from measured gaps. They were 0.91 and 0.93 eV off (root mean square). Half of the valence offsets were within 0.38 eV, but 19 missed by over 1 eV, and the worst by 3.9 eV. Sorted afterwards, those with a face that is said to be made neutral by a partly filled plane, or with a warning of a field, did no better than predicting no change, and those with a gap of over 6 eV were about 1.2 eV off. The work and the dipole are unchecked. About a fifth of the library was added after this comparison: most of its magnets, ordered alloys and semimetals, every crystal of over 24 atoms, and those with Pr, Nd or a noble gas.", "properties": {"valence offset": {"bar": "missed, with a mean error in a change of 0.92 eV, against a bar of 0.35 and 1.76 for predicting no change", "least_change_taken_as_resolved": "0.95 eV"}, "conduction offset": {"bar": "missed, with a mean error in a change of 0.70 eV, against a bar of 0.35 and 1.42 for predicting no change", "least_change_taken_as_resolved": "0.95 eV"}}}, "warnings": ["Nothing tests how far the two crystals would react in time, or whether this interface could be grown. Other faces, endings or oxygen contents can give very different values."], "caution": "Some of these results are doubtful; see the notes after them.", "substrate": {"formula": "ScNbO4", "space_group": "P2/c", "lattice_lengths_A": [4.818, 5.673, 5.089], "face": "(010)", "cells_in_the_ending": 1, "outer_planes_before_relaxing": "O₂, Sc at 0.4 Å, Nb at 1.2 Å, O₂ at 1.6 Å", "on_the_relaxed_bare_face": "each element's outermost atom lies at a depth of 0.0 Å for O, 0.6 Å for Sc and 1.1 Å for Nb", "hse06_gap_eV": 5.14, "r2scan_rvv10_gap_without_spin_orbit_coupling_eV": 4.0, "spin_orbit_coupling_included": true, "bare_ionisation_energy_eV": 8.05, "bare_electron_affinity_eV": 2.92}, "film": {"formula": "TeO2", "space_group": "P4_12_12", "lattice_lengths_A": [4.776, 4.776, 7.6], "face": "(100)", "cells_in_the_ending": 1, "outer_planes_before_relaxing": "Te, O at 0.5 Å, O₂ at 1.1 Å, O at 1.6 Å (the cut goes through a plane of Te₂, and leaves it partly filled, with Te)", "on_the_relaxed_bare_face": "each element's outermost atom lies at a depth of 0.0 Å for Te and 0.2 Å for O", "note": "The lattice lengths are the unstrained crystal's, and the bare levels the strained film's.", "hse06_gap_eV": 4.13, "r2scan_rvv10_gap_without_spin_orbit_coupling_eV": 3.46, "spin_orbit_coupling_included": true, "bare_ionisation_energy_eV": 6.58, "bare_electron_affinity_eV": 2.46}, "fit": "2 cells of TeO₂(100) on 3 of ScNbO₄(010), with [010] along [100], in 73.5 Å² and 240 atoms; the film is strained by +1.7% and −0.4% in the plane and −0.6% along its normal", "values": {"valence_offset_eV": 0.97, "conduction_offset_eV": -0.05, "work_of_separation_J_per_m2": 0.53, "shortest_distance_across_A": 2.14, "interface_dipole_eV": -0.5, "alignment": "between types I and II, as the two conduction edges are nearly level"}, "standard_errors": {}, "definitions": {"valence_offset_eV": "The film's valence edge less the substrate's.", "conduction_offset_eV": "The film's conduction edge less the substrate's.", "work_of_separation_J_per_m2": "The energy to part the interface into two relaxed slabs, with the film still strained.", "shortest_distance_across_A": "The shortest distance between an atom of the substrate and one of the film.", "interface_dipole_eV": "How far joining raises the film's levels against the substrate's, from where a common vacuum level puts them."}, "search": ["the learned potential PET-MAD, with D3's dispersion, relaxed 32 placings, and has a work of separation of 0.55 J/m² for this one", "ScNbO₄ ends, before relaxing and in one cell of its face, in O₂, Sc at 0.4 Å, Nb at 1.2 Å, O₂ at 1.6 Å", "TeO₂ ends, before relaxing and in one cell of its face, in Te, O at 0.5 Å, O₂ at 1.1 Å, O at 1.6 Å (the cut goes through a plane of Te₂, and leaves it partly filled, with Te)", "TeO₂ is chiral, and the search may have laid it in either hand"], "other_endings": [], "bonding": "shortest distance across 2.14 Å (O–Sc, the film's atom first); contacts within 1.17 times their covalent radii and 0.7 Å of both atoms' shortest: O–Sc 2.7 per nm² at 2.14–2.18 Å", "structure": {"cell_A": [[4.818, 0.0, 0.0], [0.305, 15.264, 0.0], [0.0, 0.0, 56.0]], "symbols": "O O Sc Nb O O O O Nb Sc O O O O Sc Nb O O O O Nb Sc O O O O Sc Nb O O O O Nb Sc O O O O Sc Nb O O O O Nb Sc O O O O Sc Nb O O O O Nb Sc O O O O Sc Nb O O O O Nb Sc O O O O Sc Nb O O O O Nb Sc O O O O Sc Nb O O O O Nb Sc O O O O Sc Nb O O O O Nb Sc O O O O Sc Nb O O O O Nb Sc O O O O Sc Nb O O O O Nb Sc O O O O Sc Nb O O O O Nb Sc O O Te O O O O Te Te O O O O Te Te O O O O Te Te O O O O Te Te O O O O Te Te O O O O Te Te O O O O Te Te O O O O Te Te O O O O Te Te O O O O Te Te O O O O Te Te O O O O Te Te O O O O Te Te O O O O Te Te O O O O Te Te O O O O Te", "substrate_atoms": 144, "positions_from_the_learned_potential_A": [[1.34, 4.84, 7.07], [3.61, 2.81, 7.08], [4.84, 1.28, 7.73], [2.48, 3.82, 8.14], [1.36, 2.3, 8.72], [3.5, 0.25, 8.71], [3.54, 2.81, 9.85], [1.42, 4.83, 9.85], [2.44, 1.28, 10.36], [0.08, 3.82, 11.04], [3.68, 0.46, 11.48], [1.18, 2.09, 11.48], [1.23, 4.61, 12.74], [3.74, 3.02, 12.74], [0.03, 1.27, 13.13], [2.49, 3.82, 13.89], [1.4, 2.23, 14.33], [3.47, 0.31, 14.33], [3.52, 2.86, 15.53], [1.45, 4.78, 15.53], [2.43, 1.27, 15.97], [4.89, 3.82, 16.73], [3.69, 0.47, 17.12], [1.18, 2.07, 17.12], [1.23, 4.61, 18.41], [3.74, 3.02, 18.41], [0.03, 1.27, 18.8], [2.49, 3.82, 19.56], [1.4, 2.23, 20.01], [3.47, 0.31, 20.01], [3.52, 2.86, 21.2], [1.45, 4.78, 21.2], [2.43, 1.27, 21.65], [4.89, 3.82, 22.4], [3.69, 0.47, 22.8], [1.18, 2.07, 22.8], [1.27, 4.65, 24.0], [3.73, 2.99, 24.03], [4.8, 1.24, 24.47], [2.47, 3.8, 25.15], [1.3, 2.32, 25.64], [3.39, 0.3, 25.65], [3.51, 2.77, 26.76], [1.51, 4.83, 26.74], [2.34, 1.29, 27.33], [0.09, 3.81, 27.64], [3.44, 0.32, 28.45], [1.22, 2.31, 28.39], [1.45, 9.92, 7.07], [3.72, 7.9, 7.08], [4.94, 6.37, 7.73], [2.58, 8.91, 8.14], [1.46, 7.39, 8.72], [3.6, 5.34, 8.71], [3.64, 7.9, 9.85], [1.52, 9.92, 9.85], [2.54, 6.36, 10.36], [0.18, 8.9, 11.04], [3.78, 5.54, 11.48], [1.28, 7.18, 11.48], [1.33, 9.7, 12.74], [3.84, 8.11, 12.74], [0.13, 6.36, 13.13], [2.59, 8.9, 13.89], [1.5, 7.32, 14.33], [3.57, 5.4, 14.33], [3.62, 7.94, 15.53], [1.55, 9.86, 15.53], [2.54, 6.36, 15.97], [0.18, 8.9, 16.73], [3.79, 5.56, 17.12], [1.28, 7.16, 17.12], [1.33, 9.7, 18.41], [3.84, 8.11, 18.41], [0.13, 6.36, 18.8], [2.59, 8.9, 19.56], [1.5, 7.32, 20.01], [3.57, 5.4, 20.01], [3.62, 7.94, 21.2], [1.55, 9.86, 21.2], [2.54, 6.36, 21.65], [0.18, 8.9, 22.4], [3.79, 5.56, 22.8], [1.28, 7.16, 22.8], [1.35, 9.71, 24.1], [3.88, 8.12, 24.12], [0.18, 6.37, 24.46], [2.62, 8.95, 25.24], [1.65, 7.29, 25.64], [3.73, 5.29, 25.68], [3.84, 7.94, 26.95], [1.56, 9.75, 26.99], [2.72, 6.4, 27.2], [0.28, 8.9, 28.37], [3.68, 5.29, 28.46], [1.57, 7.19, 28.44], [1.55, 15.01, 7.07], [3.82, 12.99, 7.08], [5.04, 11.46, 7.73], [2.68, 14.0, 8.14], [1.57, 12.48, 8.72], [3.7, 10.43, 8.71], [3.75, 12.98, 9.85], [1.63, 15.01, 9.85], [2.64, 11.45, 10.36], [0.28, 13.99, 11.04], [3.89, 10.63, 11.48], [1.39, 12.26, 11.48], [1.43, 14.79, 12.74], [3.94, 13.19, 12.74], [0.23, 11.45, 13.13], [2.69, 13.99, 13.89], [1.6, 12.41, 14.33], [3.67, 10.49, 14.33], [3.72, 13.03, 15.53], [1.65, 14.95, 15.53], [2.64, 11.45, 15.97], [0.28, 13.99, 16.73], [3.89, 10.65, 17.12], [1.38, 12.25, 17.12], [1.43, 14.79, 18.41], [3.94, 13.19, 18.41], [0.23, 11.45, 18.8], [2.69, 13.99, 19.56], [1.6, 12.41, 20.01], [3.67, 10.49, 20.01], [3.72, 13.03, 21.2], [1.65, 14.95, 21.2], [2.64, 11.45, 21.65], [0.28, 13.99, 22.4], [3.89, 10.65, 22.8], [1.38, 12.25, 22.8], [1.4, 14.77, 24.08], [3.92, 13.18, 24.08], [0.23, 11.47, 24.47], [2.66, 13.96, 25.23], [1.56, 12.41, 25.7], [3.66, 10.53, 25.68], [3.69, 13.03, 26.93], [1.53, 15.0, 26.86], [2.65, 11.37, 27.4], [0.28, 13.93, 27.97], [3.81, 10.51, 28.51], [1.47, 12.31, 28.46], [2.31, 2.61, 48.93], [0.94, 11.31, 48.79], [4.29, 13.66, 47.99], [1.73, 1.02, 48.13], [3.43, 10.84, 47.39], [4.85, 12.24, 47.01], [0.08, 0.53, 46.74], [1.46, 14.36, 46.14], [3.41, 12.56, 45.52], [0.71, 1.95, 45.62], [3.58, 0.16, 45.15], [2.78, 14.01, 44.5], [2.28, 2.54, 44.34], [1.34, 11.63, 43.8], [4.38, 13.6, 43.2], [1.76, 1.15, 43.15], [3.79, 10.69, 42.71], [4.9, 12.12, 42.14], [0.11, 0.68, 41.9], [1.48, 14.48, 41.36], [3.3, 12.57, 40.83], [0.66, 2.12, 40.79], [3.56, 0.22, 40.34], [2.78, 14.04, 39.76], [2.3, 2.58, 39.53], [1.39, 11.68, 38.99], [4.38, 13.6, 38.46], [1.76, 1.15, 38.4], [3.79, 10.69, 37.96], [4.9, 12.12, 37.39], [0.11, 0.68, 37.15], [1.48, 14.48, 36.61], [3.3, 12.57, 36.08], [0.66, 2.12, 36.04], [3.59, 0.19, 35.57], [2.8, 14.02, 34.99], [2.44, 2.64, 34.92], [1.34, 11.71, 34.13], [4.45, 13.6, 33.73], [1.74, 1.23, 33.75], [3.8, 10.64, 33.12], [4.78, 12.14, 32.57], [0.69, 0.96, 32.15], [2.39, 0.3, 31.39], [2.93, 12.72, 31.68], [0.75, 2.58, 31.33], [4.82, 13.98, 30.15], [2.94, 13.98, 30.27], [2.46, 10.24, 48.93], [0.79, 3.68, 48.79], [4.14, 6.02, 47.99], [1.88, 8.65, 48.13], [3.27, 3.21, 47.39], [4.7, 4.6, 47.01], [0.23, 8.16, 46.74], [1.31, 6.73, 46.14], [3.25, 4.93, 45.52], [0.86, 9.58, 45.62], [3.73, 7.79, 45.15], [2.62, 6.38, 44.5], [2.43, 10.18, 44.34], [1.18, 4.0, 43.8], [4.23, 5.97, 43.2], [1.91, 8.78, 43.15], [3.64, 3.06, 42.71], [4.75, 4.49, 42.14], [0.26, 8.31, 41.9], [1.32, 6.84, 41.36], [3.15, 4.93, 40.83], [0.81, 9.75, 40.79], [3.72, 7.85, 40.34], [2.63, 6.41, 39.76], [2.45, 10.21, 39.53], [1.24, 4.05, 38.99], [4.23, 5.97, 38.46], [1.91, 8.78, 38.4], [3.64, 3.06, 37.96], [4.75, 4.49, 37.39], [0.26, 8.31, 37.15], [1.32, 6.84, 36.61], [3.15, 4.93, 36.08], [0.81, 9.75, 36.04], [3.73, 7.83, 35.55], [2.64, 6.4, 34.95], [2.34, 10.17, 34.6], [1.41, 4.06, 34.26], [4.19, 5.87, 33.73], [1.67, 8.95, 33.34], [3.87, 2.89, 33.44], [4.79, 4.37, 32.65], [0.19, 8.25, 31.92], [1.5, 6.82, 31.9], [3.15, 4.55, 31.49], [0.77, 9.17, 30.43], [3.87, 7.17, 30.42], [2.44, 5.92, 30.38]], "relaxed_positions_A": [[1.34, 4.84, 7.07], [3.61, 2.81, 7.08], [4.84, 1.28, 7.73], [2.48, 3.82, 8.14], [1.36, 2.3, 8.72], [3.5, 0.25, 8.71], [3.54, 2.81, 9.85], [1.42, 4.83, 9.85], [2.44, 1.28, 10.36], [0.08, 3.82, 11.04], [3.68, 0.46, 11.48], [1.18, 2.09, 11.48], [1.23, 4.61, 12.74], [3.74, 3.02, 12.74], [0.03, 1.27, 13.13], [2.49, 3.82, 13.89], [1.4, 2.23, 14.33], [3.47, 0.31, 14.33], [3.52, 2.86, 15.53], [1.45, 4.78, 15.53], [2.43, 1.27, 15.97], [4.89, 3.82, 16.73], [3.69, 0.47, 17.12], [1.18, 2.07, 17.12], [1.23, 4.61, 18.41], [3.74, 3.02, 18.41], [0.03, 1.27, 18.8], [2.49, 3.82, 19.56], [1.4, 2.23, 20.01], [3.47, 0.31, 20.01], [3.52, 2.86, 21.2], [1.45, 4.78, 21.2], [2.43, 1.27, 21.65], [4.89, 3.82, 22.4], [3.69, 0.47, 22.8], [1.18, 2.07, 22.8], [1.26, 4.65, 24.01], [3.74, 3.0, 24.03], [4.8, 1.24, 24.48], [2.47, 3.81, 25.17], [1.31, 2.31, 25.64], [3.39, 0.3, 25.65], [3.51, 2.78, 26.76], [1.5, 4.83, 26.75], [2.35, 1.29, 27.33], [0.09, 3.81, 27.67], [3.46, 0.34, 28.44], [1.22, 2.3, 28.39], [1.45, 9.92, 7.07], [3.72, 7.9, 7.08], [4.94, 6.37, 7.73], [2.58, 8.91, 8.14], [1.46, 7.39, 8.72], [3.6, 5.34, 8.71], [3.64, 7.9, 9.85], [1.52, 9.92, 9.85], [2.54, 6.36, 10.36], [0.18, 8.9, 11.04], [3.78, 5.54, 11.48], [1.28, 7.18, 11.48], [1.33, 9.7, 12.74], [3.84, 8.11, 12.74], [0.13, 6.36, 13.13], [2.59, 8.9, 13.89], [1.5, 7.32, 14.33], [3.57, 5.4, 14.33], [3.62, 7.94, 15.53], [1.55, 9.86, 15.53], [2.54, 6.36, 15.97], [0.18, 8.9, 16.73], [3.79, 5.56, 17.12], [1.28, 7.16, 17.12], [1.33, 9.7, 18.41], [3.84, 8.11, 18.41], [0.13, 6.36, 18.8], [2.59, 8.9, 19.56], [1.5, 7.32, 20.01], [3.57, 5.4, 20.01], [3.62, 7.94, 21.2], [1.55, 9.86, 21.2], [2.54, 6.36, 21.65], [0.18, 8.9, 22.4], [3.79, 5.56, 22.8], [1.28, 7.16, 22.8], [1.35, 9.71, 24.11], [3.88, 8.12, 24.12], [0.18, 6.38, 24.47], [2.62, 8.95, 25.25], [1.65, 7.28, 25.63], [3.72, 5.31, 25.68], [3.83, 7.94, 26.97], [1.55, 9.75, 27.0], [2.7, 6.41, 27.22], [0.27, 8.91, 28.39], [3.67, 5.29, 28.46], [1.53, 7.18, 28.43], [1.55, 15.01, 7.07], [3.82, 12.99, 7.08], [5.04, 11.46, 7.73], [2.68, 14.0, 8.14], [1.57, 12.48, 8.72], [3.7, 10.43, 8.71], [3.75, 12.98, 9.85], [1.63, 15.01, 9.85], [2.64, 11.45, 10.36], [0.28, 13.99, 11.04], [3.89, 10.63, 11.48], [1.39, 12.26, 11.48], [1.43, 14.79, 12.74], [3.94, 13.19, 12.74], [0.23, 11.45, 13.13], [2.69, 13.99, 13.89], [1.6, 12.41, 14.33], [3.67, 10.49, 14.33], [3.72, 13.03, 15.53], [1.65, 14.95, 15.53], [2.64, 11.45, 15.97], [0.28, 13.99, 16.73], [3.89, 10.65, 17.12], [1.38, 12.25, 17.12], [1.43, 14.79, 18.41], [3.94, 13.19, 18.41], [0.23, 11.45, 18.8], [2.69, 13.99, 19.56], [1.6, 12.41, 20.01], [3.67, 10.49, 20.01], [3.72, 13.03, 21.2], [1.65, 14.95, 21.2], [2.64, 11.45, 21.65], [0.28, 13.99, 22.4], [3.89, 10.65, 22.8], [1.38, 12.25, 22.8], [1.4, 14.78, 24.09], [3.92, 13.18, 24.09], [0.22, 11.47, 24.48], [2.65, 13.96, 25.24], [1.56, 12.4, 25.69], [3.65, 10.53, 25.68], [3.69, 13.04, 26.93], [1.54, 14.99, 26.87], [2.64, 11.37, 27.4], [0.27, 13.94, 27.99], [3.81, 10.52, 28.51], [1.47, 12.31, 28.46], [2.31, 2.6, 48.91], [0.94, 11.31, 48.78], [4.3, 13.65, 47.98], [1.73, 1.01, 48.12], [3.43, 10.84, 47.37], [4.85, 12.23, 47.0], [0.08, 0.52, 46.72], [1.47, 14.36, 46.13], [3.41, 12.55, 45.51], [0.71, 1.94, 45.6], [3.58, 0.15, 45.13], [2.78, 14.0, 44.49], [2.28, 2.54, 44.32], [1.34, 11.62, 43.79], [4.39, 13.6, 43.19], [1.76, 1.14, 43.13], [3.79, 10.69, 42.7], [4.91, 12.11, 42.12], [0.11, 0.68, 41.89], [1.48, 14.47, 41.35], [3.31, 12.56, 40.82], [0.66, 2.11, 40.77], [3.57, 0.21, 40.32], [2.78, 14.03, 39.74], [2.3, 2.57, 39.52], [1.39, 11.68, 38.98], [4.39, 13.6, 38.44], [1.76, 1.14, 38.39], [3.79, 10.69, 37.95], [4.91, 12.11, 37.38], [0.11, 0.68, 37.14], [1.48, 14.47, 36.6], [3.31, 12.56, 36.07], [0.66, 2.11, 36.03], [3.6, 0.18, 35.56], [2.8, 14.02, 34.99], [2.43, 2.63, 34.92], [1.36, 11.69, 34.13], [4.46, 13.57, 33.73], [1.74, 1.24, 33.75], [3.83, 10.61, 33.15], [4.8, 12.11, 32.59], [0.68, 0.96, 32.17], [2.36, 0.25, 31.43], [2.93, 12.69, 31.69], [0.76, 2.55, 31.32], [4.79, 13.97, 30.16], [2.92, 13.96, 30.31], [2.47, 10.23, 48.91], [0.79, 3.67, 48.78], [4.14, 6.02, 47.98], [1.88, 8.65, 48.12], [3.28, 3.21, 47.37], [4.7, 4.6, 47.0], [0.23, 8.15, 46.72], [1.31, 6.73, 46.13], [3.26, 4.92, 45.51], [0.87, 9.57, 45.6], [3.73, 7.78, 45.13], [2.63, 6.37, 44.49], [2.43, 10.17, 44.32], [1.19, 3.99, 43.79], [4.23, 5.97, 43.19], [1.91, 8.78, 43.13], [3.64, 3.05, 42.7], [4.75, 4.48, 42.12], [0.26, 8.31, 41.89], [1.33, 6.84, 41.35], [3.15, 4.93, 40.82], [0.81, 9.74, 40.77], [3.72, 7.85, 40.32], [2.63, 6.4, 39.74], [2.46, 10.2, 39.52], [1.24, 4.04, 38.98], [4.23, 5.97, 38.44], [1.91, 8.78, 38.39], [3.64, 3.05, 37.95], [4.75, 4.48, 37.38], [0.26, 8.31, 37.14], [1.33, 6.84, 36.6], [3.15, 4.93, 36.07], [0.81, 9.74, 36.03], [3.74, 7.81, 35.52], [2.64, 6.39, 34.95], [2.35, 10.15, 34.61], [1.41, 4.05, 34.27], [4.2, 5.86, 33.74], [1.68, 8.96, 33.33], [3.87, 2.89, 33.45], [4.8, 4.37, 32.68], [0.21, 8.25, 31.95], [1.49, 6.82, 31.91], [3.16, 4.57, 31.51], [0.78, 9.18, 30.45], [3.85, 7.18, 30.44], [2.45, 5.92, 30.41]], "largest_force_eV_per_A": 0.134}, "notes_on_the_results": {"warnings": ["TeO₂'s bare levels, and so the dipole, are those of its partly filled plane, and may be far from a real surface's. So may the line-up, where the crystals hardly bond.", "The joined cell has rearranged, moving an atom of O in TeO₂ by 1.9 Å, and another search could end elsewhere.", "The crystals have begun to react or mix, and the values include that. These atoms have lost at least half of their shortest bonds to their own crystal, and are bonded to the other: 1 O of TeO₂ (from Te to Sc)."]}, "run_times": ["structure search with the learned potential PET-MAD and D3 (240 atoms): 775 s on 16 vCPUs (AMD EPYC).", "r²SCAN+rVV10 potentials and edges of a bulk crystal in our DFT code, 2 runs (12 atoms): 5 s each on 16 vCPUs (AMD EPYC).", "HSE06 band edges of a bulk crystal in our DFT code, 2 runs (12 atoms): 7 to 10 s each on 16 vCPUs (AMD EPYC).", "r²SCAN+rVV10 relaxation of a slab in our DFT code, 3 runs (96 to 240 atoms): 112 to 1,453 s each on 16 vCPUs (AMD EPYC).", "r²SCAN+rVV10 single point of a slab in our DFT code, 3 runs (96 to 240 atoms): 53 to 491 s each on 16 vCPUs (AMD EPYC, Intel Xeon)."]}